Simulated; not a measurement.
{"series": "Pairs of N on a site of O with a defect on a site of O in bixbyite Sc2O3, at the charge +1", "what_changes": "the partner", "about": "These values are gathered from the members' own records, and the series may have further members that aren't given here. A pair of members is compared in the methods that have both. The methods disagree on it if two put it in opposite orders, each by more than any stated margin, and it's otherwise too close to tell if one is within that margin. Signs are counted likewise. A percentage is null where the mean size is within the margin. Agreement between methods doesn't show that they're right.", "quantities": [{"quantity": "the relaxation volume with the Fermi level tied to the conduction band's edge, in Å³", "methods_and_checks": ["Plane-wave PAW DFT, from supercells' stresses, with each method on its own lattice. Against measurements, and as a share of their mean size, HSE06 missed the volumes of 12 dopants in Si, Ge, GaAs and diamond by 20% on average, the pressure shifts of 16 levels in Si, Ge, GaAs and InP by 19%, and the traceless dipoles of 6 defects in Si and diamond by 26%, with every clear sign right. Most of those levels' shifts are largely the band's own. No other host was checked, and so no oxide or nitride."], "members": [{"member": "F on a site of O", "HSE06": 5.0, "DD-r²SCAN": 4.8, "r²SCAN": 4.9}, {"member": "N on a site of O", "HSE06": 4.3, "DD-r²SCAN": 4.2, "r²SCAN": 4.5}, {"member": "a vacancy of O", "HSE06": 5.1, "DD-r²SCAN": 5.0, "r²SCAN": 5.1}], "agreement": {"margin": 0.7, "all methods": {"on_each_member's_sign": {"agree": 3, "disagree": 0}, "on_each_pair's_order": {"agree": 0, "disagree": 0, "too_close_to_tell": 3}}, "DD-r²SCAN against HSE06": {"on_each_member's_sign": {"agree": 3, "disagree": 0}, "on_each_pair's_order": {"agree": 1, "disagree": 0, "too_close_to_tell": 2}, "mean_difference": -0.133, "mean_absolute_difference_as_percent_of_the_mean_size": 2.8, "mean_absolute_difference_in_changes_between_members_as_percent_of_their_mean_size": null}, "r²SCAN against HSE06": {"on_each_member's_sign": {"agree": 3, "disagree": 0}, "on_each_pair's_order": {"agree": 0, "disagree": 0, "too_close_to_tell": 3}, "mean_difference": 0.0333, "mean_absolute_difference_as_percent_of_the_mean_size": 2.1, "mean_absolute_difference_in_changes_between_members_as_percent_of_their_mean_size": null}}}]}